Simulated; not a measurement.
{"formula": "Ba3LuYS6", "space_group": "R-3c", "property": "effective masses", "method": {"name": "r²SCAN+rVV10 without spin–orbit coupling or phonons, as the bare bands' conductivity masses, averaged over each edge's carriers at 300 K", "program": "The DFT code and BoltzTraP2 26.3.1", "known_error": "In our tests against HSE06 with spin–orbit coupling, r²SCAN's mean masses were 8% off for the electrons of 12 semiconductors and 13% off for the holes of nine, which were mostly too light."}, "notes": ["A carrier's mass is the harmonic mean over directions.", "The distance to the next band is the least at one k-point, among the states within 0.1 eV of the edge.", "Coordinates of k are in the reciprocal axes of the conventional cell.", "The remaining notes are on the crystal's structure and ground state.", "The gap in r²SCAN+rVV10 is typically 20 to 30% too narrow, by our tests."], "caution": "Some of these results are doubtful; see the notes after them.", "values": {"electron_mass_mₑ": 1.0, "electron_masses_by_direction_mₑ": {"in the ab plane": 5.3, "along c": 0.39}, "electron_density_of_states_mass_mₑ": 5.0, "effective_density_of_conduction_states_at_300_K_per_cm3": 2.8e+20, "conduction_bottom_at": "zone-boundary point k = (0.5, 0.5, 0)", "distance_to_the_next_conduction_band_eV": 0.21, "hole_mass_mₑ": 2.2, "hole_masses_by_direction_mₑ": {"in the ab plane": 2.1, "along c": 2.4}, "hole_density_of_states_mass_mₑ": 4.0, "effective_density_of_valence_states_at_300_K_per_cm3": 2e+20, "valence_top_at": "Γ", "distance_to_the_next_valence_band_eV": 0.0}, "structure": {"cell": {"a": 12.149, "c": 13.929}, "sites": [["Ba", "18e", 0.3776, 0, 0.25], ["Lu", "6b", 0, 0, 0], ["Y", "6a", 0, 0, 0.25], ["S", "36f", 0.0245, 0.1821, 0.3822]], "relaxed_in": "r²SCAN+rVV10", "starting_structure": "a guess, made by putting other elements into another crystal's structure, and relaxing or resizing it with learned potentials"}, "ground_state": {"method": "r²SCAN+rVV10", "program": "dft", "energy_above_hull_meV_per_atom": 0, "magnetic_order": "none"}, "notes_on_the_results": {"notes": ["HSE06 puts the conduction bottom near k = (0.33, 0.33, 0), so the electrons' masses may differ from these."]}, "run_times": {"this_property": ["r²SCAN+rVV10 single point with band energies, 6 runs (22 atoms, 3×3×3 k-mesh): from 9 s (bands at 16 k-points) to 1.7 min (bands at 320 k-points) on 16 vCPUs, summing to 4.8 min.", "r²SCAN+rVV10 single point with band energies (22 atoms, 3×3×3 k-mesh, bands at 1 k-point): 19 s on 4 vCPUs (Intel Xeon).", "BoltzTraP2, band interpolation and Boltzmann transport (22 atoms, 10 bands, 542 irreducible k-points): 12 s on 4 vCPUs (AMD EPYC).", "Together these used 78 vCPU-minutes."]}}